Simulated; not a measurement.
{"formula": "Y4Rh3Ag", "space_group": "P4/mmm", "property": "plasma frequency and Fermi velocity", "method": {"name": "r²SCAN", "program": "The DFT code and BoltzTraP2 26.3.1", "known_error": "In our tests on 28 metals, its plasma frequencies missed the measured ones by 13% in the median and were mostly too high, most of all in the magnets Fe and FeSn, at 1.7 and 2.6 times the measured."}, "notes": ["BoltzTraP2 interpolated the bands from 795 irreducible k-points. The sums over the Fermi surface are at 300 K, without spin–orbit coupling. The plasma frequency is Drude's, unscreened. All electrons are taken to have one mean free path λ, which isn't calculated. Correlations that make electrons heavier are left out."], "values": {"plasma_frequency_eV": 4.45, "rms_fermi_velocity_1e5_m_per_s": 5.35, "resistivity_times_mean_free_path_1e-16_ohm_m2": 14.7, "lowest_plasma_frequency_eV": 4.27, "highest_plasma_frequency_eV": 4.54, "resistivity_times_mean_free_path_along_best_axis_1e-16_ohm_m2": 13.3, "resistivity_times_mean_free_path_along_worst_axis_1e-16_ohm_m2": 18.6}, "structure": {"cell": {"a": 3.426, "c": 14.257}, "sites": [["Y", "2g", 0, 0, 0.1201], ["Y", "2g", 0, 0, 0.3586], ["Rh", "1c", 0.5, 0.5, 0], ["Rh", "2h", 0.5, 0.5, 0.2427], ["Ag", "1d", 0.5, 0.5, 0.5]], "relaxed_in": "r²SCAN", "starting_structure": "a guess, made by putting other elements into another crystal's structure, and relaxing or resizing it with learned potentials"}, "ground_state": {"method": "r²SCAN", "program": "dft", "energy_above_hull_meV_per_atom": 0, "magnetic_order": "none"}, "notes_on_the_results": {"notes": ["The plasma frequency is 4.54 eV in the ab plane and 4.27 along c, with a root mean square of 4.45. On their own k-mesh, these sums have 0.55 states per eV and atom at the Fermi level.", "The resistivity times λ is 13.3 × 10⁻¹⁶ Ω m² in the ab plane and 18.6 along c, with a harmonic mean of 14.7."]}, "run_times": {"this_property": ["r²SCAN single point with band energies, 2 runs (8 atoms, 256 k-points): 17 s (bands at 63 k-points) and 22 s (bands at 128 k-points) on 4 vCPUs (AMD EPYC).", "r²SCAN single point with band energies, 5 runs (8 atoms, 256 k-points): from 10 s (bands at 330 k-points) to 20 s (bands at 795 k-points) on 16 vCPUs (AMD EPYC), summing to 73 s.", "BoltzTraP2, band interpolation and Boltzmann transport, 4 runs (8 atoms, 8 bands): from 8 s (128 irreducible k-points) to 12 s (795 irreducible k-points) on 4 vCPUs (AMD EPYC), summing to 37 s.", "Together these used 25 vCPU-minutes."]}}